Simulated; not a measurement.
{"formula": "LiLu(CN2)2", "space_group": "Pbcn", "property": "effective masses", "method": {"name": "r²SCAN without spin–orbit coupling or phonons, as the bare bands' conductivity masses, averaged over each edge's carriers at 300 K", "program": "Our DFT code and BoltzTraP2 26.3.1", "known_error": "In our tests against HSE06 with spin–orbit coupling, r²SCAN's mean masses were 8% off for the electrons of 12 semiconductors and 13% off for the holes of nine, which were mostly too light."}, "notes": ["A carrier's mass is the harmonic mean over directions.", "The distance to the next band is the least at one k-point, among the states within 0.1 eV of the edge.", "Coordinates of k are in the reciprocal axes of the conventional cell.", "The remaining notes are on the crystal's structure and ground state.", "The gap in r²SCAN is typically 20 to 30% too narrow, by our tests."], "structure": {"cell": {"a": 9.75, "b": 6.888, "c": 5.961}, "sites": [["Li", "4c", 0, 0.1054, 0.25], ["Lu", "4c", 0, 0.6368, 0.25], ["C", "8d", 0.2481, 0.1146, 0.5809], ["N", "8d", 0.1239, 0.1228, 0.5893], ["N", "8d", 0.1255, 0.3947, 0.0721]], "relaxed_in": "r²SCAN", "starting_structure": "a guess, made by putting other elements into another crystal's structure, and relaxing or resizing it with learned potentials"}, "values": {"electron_mass_mₑ": 1.4, "electron_masses_by_direction_mₑ": {"along a": 1.0, "along b": 1.5, "along c": 1.9}, "electron_density_of_states_mass_mₑ": 2.6, "effective_density_of_conduction_states_at_300_K_per_cm3": 1e+20, "conduction_bottom_at": "near k = (0, 0, 0.4)", "distance_to_the_next_conduction_band_eV": 0.0, "hole_mass_mₑ": 1.3, "hole_masses_by_direction_mₑ": {"along a": 1.1, "along b": 1.5, "along c": 1.6}, "hole_density_of_states_mass_mₑ": 1.7, "effective_density_of_valence_states_at_300_K_per_cm3": 5.7e+19, "valence_top_at": "Γ", "distance_to_the_next_valence_band_eV": 0.0}, "ground_state": {"method": "r²SCAN", "program": "our DFT code", "energy_above_hull_meV_per_atom": 0, "magnetic_order": "none"}, "notes_on_the_results": {"notes": ["The remaining notes are on the crystal's structure and ground state.", "An estimate puts this formula's other structure higher. It rests on a stored DFT result in VASP's r²SCAN, shifted by a fit to the scale of our DFT code's r²SCAN. Only the shift depends on a structure that a learned potential relaxed."]}, "run_times": {"this_property": ["Our DFT code, r²SCAN single point with band energies, 6 runs (32 atoms, 24 k-points): from 12 s (bands at 212 k-points) to 69 s (bands at 320 k-points) on 16 vCPUs, summing to 3.7 min.", "Our DFT code, r²SCAN single point with band energies (32 atoms, 24 k-points, bands at 2 k-points): 17 s on 4 vCPUs (Intel Xeon).", "BoltzTraP2, band interpolation and Boltzmann transport (32 atoms, 8 bands, 642 irreducible k-points): 11 s on 4 vCPUs (Intel Xeon).", "Together these used 61 vCPU-minutes."]}}